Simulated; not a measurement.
{"property": "ideal compressive strength", "host": "Al3Sc", "host_structure": "L1₂", "load": "compression along [1 0 0]", "series": ["Ideal strengths of L1₂ Al3Sc", "The ideal strength of L1₂ crystals in compression along [1 0 0]"], "definition": "The crystal is shortened along [1 0 0], which is z, with its atoms and the other five stresses relaxed. The stress and strain along z count as positive in compression. The x axis is along [0 1 0]. The ideal strength is the first peak of the true stress against the engineering strain, along a path that keeps the cell's periodicity and the symmetry that the load leaves. It is an upper bound for a crystal with no defects, and real ones usually fail far below it.", "method": "r²SCAN, PBEsol and RPBE each relaxed the crystal and followed its own path, in VASP 6.6.1 (a patched build), in a cell of 4 atoms with 2,662 k-points and Methfessel–Paxton smearing of 0.2 eV. All values are from plane waves to 600 eV and the PAW datasets Al and Sc_sv_GW. Stresses were corrected for the basis's Pulay stress. An optimiser of ours relaxed whatever the load's symmetry leaves free, until what was left should change the stress by about 1% or 0.02 GPa, though a point, even the peak, can be some 6% high where the crystal is about to give way. The highest point was then nudged, within that symmetry, and relaxed again more tightly. A fall of under 2% or 0.12 GPa isn't counted as a peak. The peak is the highest calculated point, so its strain can be off by half a step, and its stress can be about 2% low. The runs had no spin, and at the highest stress a start from parallel moments found no lower state. r²SCAN's path was tested near its highest stress, and further back if it was unstable there. The test took the phonons by finite displacements (Phonopy), at the 8 wavevectors of a supercell of 32 atoms with 128 k-points, and long waves in every direction from the elastic constants under that stress. It misses instabilities at other wavevectors, and any that has healed by that strain. Wavevectors are in the conventional cell's reciprocal vectors. There is no spin–orbit coupling, zero-point motion or temperature.", "known_errors": "Values of this sort haven't been checked against measurements. In a sample of cases, a finer k-mesh with less smearing moved most peaks by under 1%, but several metals' by up to 7%. Where a curve pauses, the mesh can also decide whether that pause counts as the first peak, and so change the value severalfold. Single points in a second code, our DFT code, on the same structures gave most peak stresses within 2%, and all over 1 GPa within 6%. A metal's first slope is less certain than its peak. ", "peak_stress_GPa": {"r2SCAN": 19.4, "PBEsol": 18.2, "RPBE": 16.5}, "agreement": "The methods span 2.9 GPa, or 16% of their mean size.", "strain_at_the_peak_percent": {"r2SCAN": 11.4, "PBEsol": 11.5, "RPBE": 11.4}, "how_the_path_ends": {"r2SCAN, PBEsol and RPBE": "The stress passes through a smooth peak."}, "earlier_instability": "In r²SCAN no tested phonon or long wave is clearly unstable at a strain of 11.0%, where the stress is 98% of its highest.", "peak_stress_over_modulus_under_this_load_r2SCAN": 0.101, "unstrained_crystal": {"space_group": "Pm-3m (221)", "conventional_cell_to_which_the_indices_refer": {"r2SCAN": {"a_ang": 4.083}, "PBEsol": {"a_ang": 4.073}, "RPBE": {"a_ang": 4.136}}, "modulus_under_this_load_from_the_elastic_constants_r2SCAN_GPa": 193, "the_same_from_a_parabola_through_the_path's_first_three_points_r2SCAN_GPa": 195, "structure_r2SCAN": {"cell_ang": [[0.0, 0.0, 4.083], [4.083, 0.0, 0.0], [0.0, 4.083, 0.0]], "atoms_ang": ["Al 2.041 2.041 0.000", "Al 0.000 2.041 2.041", "Al 2.041 0.000 2.041", "Sc 0.000 0.000 0.000"]}}, "path_r2SCAN": {"columns": ["strain_percent", "stress_GPa", "energy_meV_per_atom", "volume_change_percent", "strain_along_x_percent", "strain_along_y_percent", "the_Al–Sc_bond_that_stretches_most_ang"], "rows": ["0.0 | 0.0 | 0.0 | 0.0 | 0.0 | 0.0 | 2.887", "0.8 | 1.56 | 0.7 | -0.5 | 0.1 | 0.1 | 2.891", "2.0 | 3.94 | 4.2 | -1.3 | 0.4 | 0.4 | 2.897", "4.0 | 7.87 | 16.9 | -2.5 | 0.8 | 0.8 | 2.91", "6.0 | 11.6 | 38.1 | -3.5 | 1.3 | 1.3 | 2.925", "8.0 | 15.1 | 67.4 | -4.3 | 2.0 | 2.0 | 2.944", "10.0 | 18.1 | 104.5 | -4.9 | 2.8 | 2.8 | 2.968", "11.0 | 19.1 | 125.5 | -4.9 | 3.4 | 3.4 | 2.985", "11.4 | 19.4 | 135.2 | -5.0 | 3.6 | 3.6 | 2.991", "12.0 | 19.0 | 147.6 | -4.7 | 4.1 | 4.1 | 3.004", "14.0 | 12.7 | 183.9 | -2.3 | 6.6 | 6.6 | 3.077"]}, "tests_of_stability_r2SCAN": {"columns": ["strain_percent", "lowest_phonon", "stiffness_of_the_softest_long_wave_GPa"], "rows": ["11.0 | 2.44 THz at q = (0.5, 0.5, 0.5) | 9.3"]}, "path_PBEsol_strain_percent_and_stress_GPa": "0.0 0.02; 0.8 1.49; 2.0 3.75; 4.0 7.49; 6.0 11.1; 8.0 14.4; 10.0 17.2; 11.0 18.1; 11.5 18.2; 11.7 17.9; 12.0 17.2; 14.0 11.8", "path_RPBE_strain_percent_and_stress_GPa": "0.0 0.0; 0.8 1.35; 2.0 3.41; 4.0 6.86; 6.0 10.2; 8.0 13.2; 10.0 15.7; 10.8 16.3; 11.4 16.5; 11.7 16.3; 12.0 15.5; 14.0 10.4", "at_the_highest_stress_r2SCAN": {"space_group": "P4/mmm (123)", "stresses_xx_yy_zz_yz_xz_xy_GPa_tension_positive": [0.01, 0.01, -19.4, 0.0, 0.0, 0.0], "bonds_in_the_cell_with_their_lengths_unstrained_and_here_ang": ["4 Al–Sc: 2.89 to 2.99", "4 Al–Al: 2.89 to 2.99", "8 Al–Al: 2.89 to 2.78", "8 Al–Sc: 2.89 to 2.78"], "structure": {"cell_ang": [[0.0, 0.0, 3.616], [4.229, 0.0, 0.0], [0.0, 4.229, 0.0]], "atoms_ang": ["Al 2.115 2.115 0.000", "Al 0.000 2.115 1.808", "Al 2.115 0.000 1.808", "Sc 0.000 0.000 0.000"]}}, "run_times": ["r²SCAN relaxation of the crystal, in VASP (4 atoms): 341 s on 16 vCPUs (AMD EPYC).", "r²SCAN relaxations along the path, in VASP (4 atoms): 822 s on 16 vCPUs (AMD EPYC).", "r²SCAN single point at the peak, and a trial of moments, in VASP (4 atoms): 142 s on 16 vCPUs (Intel Xeon).", "r²SCAN phonons and stiffness of the unstrained crystal, in VASP (32 atoms): 1,133 s on 32 vCPUs (AMD EPYC).", "r²SCAN phonons and stiffness of the strained crystal, in VASP (32 atoms): 3,007 s on 32 vCPUs (AMD EPYC).", "PBEsol relaxation of the crystal, in VASP (4 atoms): 27 s on 16 vCPUs (AMD EPYC).", "PBEsol relaxations along the path, in VASP (4 atoms): 389 s on 16 vCPUs (AMD EPYC).", "RPBE relaxation of the crystal, in VASP (4 atoms): 42 s on 16 vCPUs (Intel Xeon).", "RPBE relaxations along the path, in VASP (4 atoms): 310 s on 16 vCPUs (Intel Xeon)."]}